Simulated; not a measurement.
{"formula": "HfRhIn", "space_group": "P-62m", "property": "magnetic ground state among collinear orders", "method": {"name": "r²SCAN", "program": "dft", "known_error": "On metals with no moment on V to Ni or in an f shell in our tests, it told rightly whether a magnet has a net moment or is an antiferromagnet in 4 of 7, gave moments to 7 of 18 that have no magnetic order, and made weak magnets' moments several times too large. Its competing phases and elements may have used any of our builds. Put on one zero, their energies agreed within 0.13 meV per atom in nine of ten, but about one magnetic run in fifty ended in another state."}, "notes": ["The moments are spins alone, and a site's is that within a sphere whose radius is about 0.4 of its atom's shortest bond.", "A label such as Rh1 counts that element's sites, in the structure's order.", "The polarisation is averaged over about 0.1 eV.", "The values leave out spin–orbit coupling."], "caution": "Some of these results are doubtful; see the notes after them.", "values": {"magnetic_order": "ferromagnetic", "kind_of_order_is_decided_in_this_method": false, "net_moment_μB_per_formula_unit": 0.08, "magnetisation_T": 0.018, "site_moments_μB": {"Rh1": 0.17, "Rh2": 0.04}, "spin_polarisation_at_fermi_level_percent": 4, "list_of_orders": [{"order": "parallel spins", "energy_meV_per_magnetic_atom": 0}, {"order": "spins opposed in 2/3 of the Rh1–Rh1 pairs at 7.64 Å", "energy_meV_per_magnetic_atom": 0.3}, {"order": "no moments", "energy_meV_per_magnetic_atom": 4.4}]}, "structure": {"cell": {"a": 7.636, "c": 3.28}, "sites": [["Hf", "3f", 0.3903, 0, 0], ["Rh", "1a", 0, 0, 0], ["Rh", "2d", "1/3", "2/3", 0.5], ["In", "3g", 0.7218, 0, 0.5]], "relaxed_in": "r²SCAN", "starting_structure": "a guess, made by putting other elements into a known structure and scaling its cell"}, "ground_state": {"method": "r²SCAN", "program": "dft", "energy_above_hull_meV_per_atom": 46}, "notes_on_the_results": {"notes": ["By their coarse meshes of k-points, the list's energies can be several meV off.", "The crystal's relaxation moved far from the starting structure.", "The magnetic order is undecided, since the lowest states are too close to rank with confidence. The values are for one of them. DFT often gives a metal weak moments that the real one lacks, so this one's may not be real.", "This is the lowest state found from nine collinear starts. The list's distances and energies, per magnetic atom, are from rougher runs with fewer k-points, on the structure relaxed from parallel spins. With the full k-points, and relaxed only where that promised a gain, the best other state lies 1.0 meV per magnetic atom higher. The atoms that count as magnetic here are 1/3 of the Rh."]}}